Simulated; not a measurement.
{"series": "Ordered monolayers: R–PO(OH)₂ → RPO₃* + H₂; bare Cu(100); 3.94 molecules per nm²", "what_changes": "the tail", "about": "These values are gathered from the members' own records, and the series may have further members that aren't given here. A pair of members is compared in the methods that have both. The methods disagree on it if two put it in opposite orders, each by more than any stated margin, and it's otherwise too close to tell if one is within that margin. Signs are counted likewise. A percentage is null where the mean size is within the margin. Agreement between methods doesn't show that they're right.", "quantities": [{"quantity": "the energy of the equation, per molecule, in eV", "methods_and_checks": ["Plane-wave PAW DFT in VASP 6.6.1, at 0 K with no vibrations. rev-vdW-DF2 relaxed the structures, and r²SCAN+rVV10, optB88-vdW and BEEF-vdW are single points on those. These calculations missed our marks against measured monolayers, as their changes of work function are off by 69 to 87%, mostly too negative, and their energies are unchecked. A second, harder search of 55 random layers found a packing over 0.1 eV lower for 3 of them, by up to 0.3 eV (16%). It moved their changes of work function, which depend strongly on the packing, by about 0.14 eV (12%) on average, and by up to 1.6 eV."], "members": [{"member": "R = butyl", "rev-vdW-DF2": -1.54, "r²SCAN+rVV10": -1.98, "optB88-vdW": -1.82, "BEEF-vdW": -1.09}, {"member": "R = phenyl", "rev-vdW-DF2": -1.59, "r²SCAN+rVV10": -2.03, "optB88-vdW": -1.86, "BEEF-vdW": -1.14}, {"member": "R = octyl", "rev-vdW-DF2": -1.86, "r²SCAN+rVV10": -2.29, "optB88-vdW": -2.27, "BEEF-vdW": -1.39}, {"member": "R = dodecyl", "rev-vdW-DF2": -2.2, "r²SCAN+rVV10": -2.61, "optB88-vdW": -2.73, "BEEF-vdW": -1.68}, {"member": "R = octadecyl", "rev-vdW-DF2": -2.69, "r²SCAN+rVV10": -3.1, "optB88-vdW": -3.44, "BEEF-vdW": -2.08}], "agreement": {"margin": 0.1, "all methods": {"on_each_member's_sign": {"agree": 5, "disagree": 0}, "on_each_pair's_order": {"agree": 9, "disagree": 0, "too_close_to_tell": 1}}, "r²SCAN+rVV10 against rev-vdW-DF2": {"on_each_member's_sign": {"agree": 5, "disagree": 0}, "on_each_pair's_order": {"agree": 9, "disagree": 0, "too_close_to_tell": 1}, "mean_difference": -0.426, "mean_absolute_difference_as_percent_of_the_mean_size": 21.6, "mean_absolute_difference_in_changes_between_members_as_percent_of_their_mean_size": 3.1}, "optB88-vdW against rev-vdW-DF2": {"on_each_member's_sign": {"agree": 5, "disagree": 0}, "on_each_pair's_order": {"agree": 9, "disagree": 0, "too_close_to_tell": 1}, "mean_difference": -0.448, "mean_absolute_difference_as_percent_of_the_mean_size": 22.7, "mean_absolute_difference_in_changes_between_members_as_percent_of_their_mean_size": 41.6}, "BEEF-vdW against rev-vdW-DF2": {"on_each_member's_sign": {"agree": 5, "disagree": 0}, "on_each_pair's_order": {"agree": 9, "disagree": 0, "too_close_to_tell": 1}, "mean_difference": 0.5, "mean_absolute_difference_as_percent_of_the_mean_size": 25.3, "mean_absolute_difference_in_changes_between_members_as_percent_of_their_mean_size": 13.4}}}, {"quantity": "the change of work function, in eV", "methods_and_checks": ["Plane-wave PAW DFT in VASP 6.6.1, at 0 K with no vibrations. rev-vdW-DF2 relaxed the structures, and r²SCAN+rVV10, optB88-vdW and BEEF-vdW are single points on those. These calculations missed our marks against measured monolayers, as their changes of work function are off by 69 to 87%, mostly too negative, and their energies are unchecked. A second, harder search of 55 random layers found a packing over 0.1 eV lower for 3 of them, by up to 0.3 eV (16%). It moved their changes of work function, which depend strongly on the packing, by about 0.14 eV (12%) on average, and by up to 1.6 eV."], "members": [{"member": "R = butyl", "rev-vdW-DF2": -0.09, "r²SCAN+rVV10": -0.02, "optB88-vdW": -0.04, "BEEF-vdW": 0.16}, {"member": "R = phenyl", "rev-vdW-DF2": -0.25, "r²SCAN+rVV10": -0.19, "optB88-vdW": -0.18, "BEEF-vdW": -0.01}, {"member": "R = octyl", "rev-vdW-DF2": -0.1, "r²SCAN+rVV10": -0.03, "optB88-vdW": 0.0, "BEEF-vdW": 0.15}, {"member": "R = dodecyl", "rev-vdW-DF2": -0.08, "r²SCAN+rVV10": -0.01, "optB88-vdW": 0.0, "BEEF-vdW": 0.18}, {"member": "R = octadecyl", "rev-vdW-DF2": -0.07, "r²SCAN+rVV10": -0.01, "optB88-vdW": -0.02, "BEEF-vdW": 0.17}], "agreement": {"margin": 0.3, "all methods": {"on_each_member's_sign": {"agree": 0, "disagree": 0, "too_close_to_tell": 5}, "on_each_pair's_order": {"agree": 0, "disagree": 0, "too_close_to_tell": 10}}, "r²SCAN+rVV10 against rev-vdW-DF2": {"on_each_member's_sign": {"agree": 0, "disagree": 0, "too_close_to_tell": 5}, "on_each_pair's_order": {"agree": 0, "disagree": 0, "too_close_to_tell": 10}, "mean_difference": 0.066, "mean_absolute_difference_as_percent_of_the_mean_size": null, "mean_absolute_difference_in_changes_between_members_as_percent_of_their_mean_size": null}, "optB88-vdW against rev-vdW-DF2": {"on_each_member's_sign": {"agree": 0, "disagree": 0, "too_close_to_tell": 5}, "on_each_pair's_order": {"agree": 0, "disagree": 0, "too_close_to_tell": 10}, "mean_difference": 0.07, "mean_absolute_difference_as_percent_of_the_mean_size": null, "mean_absolute_difference_in_changes_between_members_as_percent_of_their_mean_size": null}, "BEEF-vdW against rev-vdW-DF2": {"on_each_member's_sign": {"agree": 0, "disagree": 0, "too_close_to_tell": 5}, "on_each_pair's_order": {"agree": 0, "disagree": 0, "too_close_to_tell": 10}, "mean_difference": 0.248, "mean_absolute_difference_as_percent_of_the_mean_size": null, "mean_absolute_difference_in_changes_between_members_as_percent_of_their_mean_size": null}}}]}